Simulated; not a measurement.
{"material": "Pnma CaTiO₃(010) on P6₃mc GaN(11-20)", "family": "junctions of semiconductors and insulators", "design": {"substrate": "GaN", "film": "CaTiO3", "fit": 1}, "method": "One abrupt interface between two stoichiometric slabs in vacuum, at 0 K, with the film strained to the substrate. Indices are on the axes of each space group's standard setting. Each crystal was relaxed beforehand in r²SCAN+rVV10 in VASP. The learned potential PET-MAD ranked its faces and endings, and with D3 chose the arrangement, and but for magnetic metals and some other magnets set the film's thinning and inner displacements and each slab's far face, which DFT holds as they are. r²SCAN+rVV10 in our DFT code (PAW, 480 eV, dipole correction) relaxed up to 6 Å on each side of the interface, and the same atoms of each slab alone, for up to three pairs of endings. The values are those of the pair with the highest work of separation less the cost of its two cuts, which is the potential's less what the bare slabs gain in DFT. Band edges are those of the unstrained bulk crystals in HSE06, plus any spin–orbit shift from r²SCAN in VASP, lined up by the atoms' potentials in each slab's middle, and followed to the interface along any field there.", "check_against_measurements": {"summary": "The valence offsets were compared with published measurements on 103 pairs, whatever face was measured, and the conduction offsets on 40, many of them derived from measured gaps. They were 0.91 and 0.93 eV off (root mean square). Half of the valence offsets were within 0.38 eV, but 19 missed by over 1 eV, and the worst by 3.9 eV. Sorted afterwards, those with a face that is said to be made neutral by a partly filled plane, or with a warning of a field, did no better than predicting no change, and those with a gap of over 6 eV were about 1.2 eV off. The work and the dipole are unchecked. About a fifth of the library was added after this comparison: most of its magnets, ordered alloys and semimetals, every crystal of over 24 atoms, and those with Pr, Nd or a noble gas.", "properties": {"valence offset": {"bar": "missed, with a mean error in a change of 0.92 eV, against a bar of 0.35 and 1.76 for predicting no change", "least_change_taken_as_resolved": "0.95 eV"}, "conduction offset": {"bar": "missed, with a mean error in a change of 0.70 eV, against a bar of 0.35 and 1.42 for predicting no change", "least_change_taken_as_resolved": "0.95 eV"}}}, "warnings": ["Nothing tests how far the two crystals would react in time, or whether this interface could be grown. Other faces, endings or oxygen contents can give very different values."], "substrate": {"formula": "GaN", "space_group": "P6_3mc", "lattice_lengths_A": [3.182, 3.182, 5.183], "face": "(11-20)", "cells_in_the_ending": 1, "outer_planes_before_relaxing": "Ga₂N₂, Ga₂N₂ at 1.6 Å", "on_the_relaxed_bare_face": "each element's outermost atom lies at a depth of 0.0 Å for N and 0.2 Å for Ga", "hse06_gap_eV": 3.2, "r2scan_rvv10_gap_without_spin_orbit_coupling_eV": 2.32, "spin_orbit_coupling_included": true, "bare_ionisation_energy_eV": 6.62, "bare_electron_affinity_eV": 3.42}, "film": {"formula": "CaTiO3", "space_group": "Pnma", "lattice_lengths_A": [5.444, 7.62, 5.363], "face": "(010)", "cells_in_the_ending": 1, "outer_planes_before_relaxing": "O₂, Ti₂ at 0.3 Å, O₂ at 0.6 Å, Ca₂O₂ at 2.2 Å", "on_the_relaxed_bare_face": "each element's outermost atom lies at a depth of 0.0 Å for O, 0.4 Å for Ti and 2.1 Å for Ca", "note": "The lattice lengths are the unstrained crystal's, and the bare levels the strained film's.", "hse06_gap_eV": 3.93, "r2scan_rvv10_gap_without_spin_orbit_coupling_eV": 2.82, "spin_orbit_coupling_included": false, "bare_ionisation_energy_eV": 7.68, "bare_electron_affinity_eV": 3.75}, "fit": "1 cell of CaTiO₃(010) on 1 of GaN(11-20), with [001] along [0001], in 28.6 Å² and 98 atoms; the film is strained by +1.2% and −3.4% in the plane and +0.9% along its normal", "values": {"valence_offset_eV": -1.23, "conduction_offset_eV": -0.51, "work_of_separation_J_per_m2": 2.42, "shortest_distance_across_A": 1.93, "interface_dipole_eV": -0.18, "alignment": "staggered (type II), with the lower conduction edge in CaTiO₃ and the higher valence edge in GaN"}, "standard_errors": {"work_of_separation_J_per_m2": 0.02, "valence_offset_eV": 0.43, "conduction_offset_eV": 0.43, "interface_dipole_eV": 1.71, "shortest_distance_across_A": 0.04}, "definitions": {"valence_offset_eV": "The film's valence edge less the substrate's.", "conduction_offset_eV": "The film's conduction edge less the substrate's.", "work_of_separation_J_per_m2": "The energy to part the interface into two relaxed slabs, with the film still strained.", "shortest_distance_across_A": "The shortest distance between an atom of the substrate and one of the film.", "interface_dipole_eV": "How far joining raises the film's levels against the substrate's, from where a common vacuum level puts them.", "standard_errors": "Rough allowances for tied endings, a field in a slab, charge in r²SCAN's bands or a semimetal's gap on the k-mesh. They aren't statistical, and leave out the method's own error."}, "search": ["the learned potential PET-MAD, with D3's dispersion, relaxed 32 placings of 2 pairs of endings, and has a work of separation of 2.42 J/m² for this one", "GaN ends, before relaxing and in one cell of its face, in Ga₂N₂, Ga₂N₂ at 1.6 Å", "CaTiO₃ ends, before relaxing and in one cell of its face, in O₂, Ti₂ at 0.3 Å, O₂ at 0.6 Å, Ca₂O₂ at 2.2 Å"], "other_endings": ["in the same DFT with CaTiO₃ ending in Ca₂O₂, O₂ at 1.6 Å, Ti₂ at 1.9 Å, O₂ at 2.2 Å, which ranks 0.04 J/m² behind: valence offset −2.10 eV, conduction offset −1.38 eV, dipole −3.59 eV and work of separation 2.38 J/m², with a bare ionisation energy of 5.14 eV for CaTiO₃ and O–Ga nearest across (its joined cell's furthest atom, of Ca, moved 0.47 Å)", "another pair of endings ties with the first, in this ranking or in the potential's alone, so its values could have come first"], "bonding": "shortest distance across 1.93 Å (O–Ga, the film's atom first); contacts within 1.17 times their covalent radii and 0.7 Å of both atoms' shortest: O–Ga 7.0 per nm² at 1.93–2.01 Å, Ti–N 7.0 per nm² at 2.01–2.07 Å", "structure": {"cell_A": [[5.183, 0.0, 0.0], [0.0, 5.512, 0.0], [0.0, 0.0, 50.4]], "symbols": "Ga Ga N N Ga Ga N N Ga Ga N N Ga Ga N N Ga Ga N N Ga Ga N N Ga Ga N N Ga Ga N N Ga Ga N N Ga Ga N N Ga Ga N N Ga Ga N N Ca Ca O O O O Ti Ti O O Ca Ca O O O O Ti Ti O O Ca Ca O O O O Ti Ti O O Ca Ca O O O O Ti Ti O O Ca Ca O O O O Ti Ti O O", "substrate_atoms": 48, "positions_from_the_learned_potential_A": [[5.06, 0.73, 7.13], [2.46, 4.78, 7.13], [3.25, 0.93, 6.9], [0.66, 4.57, 6.9], [5.18, 3.65, 8.45], [2.59, 1.86, 8.45], [3.23, 3.68, 8.49], [0.64, 1.84, 8.49], [5.18, 0.91, 10.11], [2.59, 4.6, 10.11], [3.22, 0.93, 10.08], [0.63, 4.58, 10.08], [5.18, 3.67, 11.67], [2.59, 1.84, 11.67], [3.23, 3.67, 11.67], [0.64, 1.84, 11.67], [5.18, 0.92, 13.26], [2.59, 4.59, 13.26], [3.23, 0.92, 13.26], [0.64, 4.59, 13.26], [5.18, 3.67, 14.86], [2.59, 1.84, 14.86], [3.23, 3.67, 14.86], [0.64, 1.84, 14.86], [5.18, 0.92, 16.45], [2.59, 4.59, 16.45], [3.23, 0.92, 16.45], [0.64, 4.59, 16.45], [5.18, 3.67, 18.04], [2.59, 1.84, 18.04], [3.23, 3.67, 18.04], [0.64, 1.84, 18.04], [5.18, 0.92, 19.62], [2.59, 4.6, 19.61], [3.23, 0.92, 19.62], [0.64, 4.6, 19.63], [5.17, 3.67, 21.2], [2.6, 1.84, 21.21], [3.23, 3.67, 21.19], [0.64, 1.83, 21.21], [0.02, 0.91, 22.8], [2.58, 4.59, 22.76], [3.26, 0.9, 22.79], [0.63, 4.6, 22.82], [5.12, 3.6, 24.29], [2.69, 1.81, 24.4], [3.18, 3.67, 24.29], [0.76, 1.84, 24.32], [3.02, 1.34, 43.32], [0.35, 4.09, 43.32], [3.29, 4.54, 43.5], [0.08, 1.78, 43.5], [1.41, 0.01, 41.86], [1.95, 2.77, 41.86], [0.39, 1.6, 41.63], [2.98, 4.36, 41.63], [4.55, 3.32, 41.32], [3.99, 0.56, 41.32], [3.03, 1.93, 39.64], [0.33, 4.68, 39.64], [2.61, 4.3, 39.66], [0.76, 1.54, 39.66], [4.04, 0.51, 38.07], [4.51, 3.26, 38.07], [2.98, 4.41, 37.76], [0.39, 1.65, 37.76], [1.92, 2.8, 37.45], [1.44, 0.04, 37.45], [2.91, 1.39, 35.83], [0.45, 4.14, 35.83], [3.36, 4.53, 35.83], [0.0, 1.77, 35.83], [1.44, 0.04, 34.22], [1.92, 2.8, 34.22], [0.39, 1.65, 33.91], [2.98, 4.41, 33.91], [4.51, 3.26, 33.6], [4.03, 0.51, 33.6], [3.05, 1.92, 31.99], [0.32, 4.67, 31.99], [2.59, 4.29, 31.99], [0.77, 1.53, 31.99], [4.03, 0.51, 30.4], [4.52, 3.27, 30.37], [2.99, 4.38, 30.07], [0.38, 1.61, 30.08], [1.92, 2.79, 29.77], [1.44, 0.04, 29.79], [2.87, 1.34, 28.18], [0.47, 4.09, 28.2], [3.38, 4.58, 28.16], [5.16, 1.71, 28.16], [1.41, 0.04, 26.5], [1.99, 2.82, 26.65], [0.29, 1.48, 26.24], [2.98, 4.27, 26.26], [4.78, 3.5, 26.18], [3.78, 0.8, 25.76]], "relaxed_positions_A": [[5.06, 0.73, 7.13], [2.46, 4.78, 7.13], [3.25, 0.93, 6.9], [0.66, 4.57, 6.9], [5.18, 3.65, 8.45], [2.59, 1.86, 8.45], [3.23, 3.68, 8.49], [0.64, 1.84, 8.49], [5.18, 0.91, 10.11], [2.59, 4.6, 10.11], [3.22, 0.93, 10.08], [0.63, 4.58, 10.08], [5.18, 3.67, 11.67], [2.59, 1.84, 11.67], [3.23, 3.67, 11.67], [0.64, 1.84, 11.67], [5.18, 0.92, 13.26], [2.59, 4.59, 13.26], [3.23, 0.92, 13.26], [0.64, 4.59, 13.26], [5.18, 3.67, 14.86], [2.59, 1.84, 14.86], [3.23, 3.67, 14.86], [0.64, 1.84, 14.86], [5.18, 0.92, 16.45], [2.59, 4.59, 16.45], [3.23, 0.92, 16.45], [0.64, 4.59, 16.45], [5.18, 3.67, 18.04], [2.59, 1.84, 18.04], [3.23, 3.67, 18.04], [0.64, 1.84, 18.04], [5.18, 0.92, 19.63], [2.59, 4.6, 19.62], [3.23, 0.92, 19.62], [0.64, 4.6, 19.63], [5.17, 3.67, 21.21], [2.59, 1.84, 21.22], [3.23, 3.67, 21.19], [0.64, 1.84, 21.21], [0.02, 0.91, 22.81], [2.57, 4.6, 22.77], [3.26, 0.9, 22.79], [0.63, 4.6, 22.82], [5.12, 3.6, 24.31], [2.68, 1.81, 24.4], [3.19, 3.66, 24.29], [0.75, 1.84, 24.32], [3.02, 1.34, 43.33], [0.35, 4.1, 43.33], [3.29, 4.54, 43.51], [0.08, 1.79, 43.51], [1.42, 0.02, 41.87], [1.96, 2.77, 41.87], [0.39, 1.6, 41.64], [2.98, 4.36, 41.64], [4.55, 3.32, 41.33], [4.0, 0.57, 41.33], [3.04, 1.93, 39.65], [0.34, 4.68, 39.65], [2.61, 4.3, 39.67], [0.76, 1.54, 39.67], [4.04, 0.51, 38.08], [4.52, 3.27, 38.08], [2.98, 4.41, 37.77], [0.39, 1.65, 37.77], [1.93, 2.8, 37.46], [1.45, 0.04, 37.46], [2.91, 1.39, 35.85], [0.46, 4.14, 35.85], [3.36, 4.53, 35.85], [0.0, 1.77, 35.85], [1.44, 0.04, 34.23], [1.92, 2.8, 34.23], [0.39, 1.66, 33.92], [2.98, 4.41, 33.92], [4.51, 3.26, 33.61], [4.04, 0.51, 33.62], [3.05, 1.92, 32.0], [0.32, 4.68, 32.0], [2.6, 4.29, 32.0], [0.77, 1.53, 32.0], [4.03, 0.51, 30.41], [4.53, 3.27, 30.38], [2.99, 4.38, 30.08], [0.38, 1.61, 30.09], [1.93, 2.79, 29.77], [1.44, 0.03, 29.79], [2.87, 1.34, 28.18], [0.48, 4.08, 28.2], [3.38, 4.57, 28.16], [5.16, 1.7, 28.17], [1.41, 0.03, 26.49], [1.98, 2.81, 26.65], [0.29, 1.48, 26.25], [2.98, 4.27, 26.26], [4.76, 3.5, 26.2], [3.78, 0.81, 25.76]], "largest_force_eV_per_A": 0.067}, "run_times": ["structure search with the learned potential PET-MAD and D3 (98 atoms): 217 s on 16 vCPUs (AMD EPYC).", "r²SCAN+rVV10 potentials and edges of a bulk crystal in our DFT code, 2 runs (4 to 20 atoms): 6 to 10 s each on 16 vCPUs (AMD EPYC, Intel Xeon).", "HSE06 band edges of a bulk crystal in our DFT code (4 atoms): 9 s on 16 vCPUs (Intel Xeon).", "HSE06 band edges of a bulk crystal in our DFT code (20 atoms): 12 s on 60 vCPUs (AMD EPYC).", "r²SCAN+rVV10 relaxation of a slab in our DFT code, 5 runs (48 to 98 atoms): 35 to 492 s each on 16 vCPUs (AMD EPYC, Intel Xeon).", "r²SCAN+rVV10 single point of a slab in our DFT code, 5 runs (48 to 98 atoms): 16 to 130 s each on 16 vCPUs (AMD EPYC)."]}